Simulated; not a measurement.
{"formula": "Ac2Ni2Br", "space_group": "R-3m", "property": "Bader charges", "method": {"name": "r²SCAN+rVV10, with Bader's analysis of the density", "program": "our DFT code", "known_error": "In our tests on over 100 crystals, our DFT code's and VASP's mean charges of an element differed by 0.01 e in the median, and by about 0.3 e at most, in perchlorates, where our DFT code's match a calculation with all the electrons."}, "notes": ["A Bader charge is not an oxidation state: in a salt it's usually smaller, and in an alloy it also counts how the atoms share the space.", "Our own script averages the atoms' charges, and gives any maximum of the density on a bond between two like atoms of a non-metal or metalloid to those atoms.", "Electrons between the atoms, as in an electride, count as an atom's unless the density has a maximum there.", "The values leave out spin–orbit coupling."], "values": {"mean_charges_e": {"Ac": 1.45, "Ni": -1.01, "Br": -0.89}, "mean_basin_volumes_Å3": {"Ac": 28.8, "Ni": 18.9, "Br": 36.5}}, "structure": {"cell": {"a": 4.15, "c": 26.556}, "sites": [["Ac", "6c", 0, 0, 0.4274], ["Ni", "6c", 0, 0, 0.1667], ["Br", "3a", 0, 0, 0]], "relaxed_in": "r²SCAN+rVV10", "starting_structure": "a guess, made by putting other elements into another crystal's structure, and relaxing or resizing it with learned potentials"}, "ground_state": {"method": "r²SCAN+rVV10", "program": "our DFT code", "energy_above_hull_meV_per_atom": 0, "magnetic_order": "none"}, "run_times": {"this_property": ["Our DFT code, r²SCAN+rVV10 single point with Bader charges (5 atoms, 722 k-points): 45 s on 4 vCPUs (Intel Xeon)."]}}